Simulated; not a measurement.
{"property": "ideal tensile strength", "host": "Cu3Sn", "host_structure": "D0a", "load": "tension along [0 1 0]", "series": ["Ideal strengths of D0a Cu3Sn", "The ideal strength of D0a crystals in tension along [0 1 0]"], "definition": "The crystal is stretched along [0 1 0], which is z, with its atoms and the other five stresses relaxed. The x axis is along [1 0 0]. The ideal strength is the first peak of the true stress against the engineering strain, along a path that keeps the cell's periodicity and the symmetry that the load leaves. It is an upper bound for a crystal with no defects, and real ones usually fail far below it.", "method": "r²SCAN, PBEsol and RPBE each relaxed the crystal and followed its own path, in VASP 6.6.1 (a patched build), in a cell of 8 atoms with 864 k-points and Methfessel–Paxton smearing of 0.2 eV. All values are from plane waves to 600 eV and the PAW datasets Cu_GW and Sn_d_GW. Stresses were corrected for the basis's Pulay stress. An optimiser of ours relaxed whatever the load's symmetry leaves free, until what was left should change the stress by about 1% or 0.02 GPa, though a point, even the peak, can be some 6% high where the crystal is about to give way. The highest point was then nudged, within that symmetry, and relaxed again more tightly. A fall of under 2% or 0.12 GPa isn't counted as a peak. The peak is the highest calculated point, so its strain can be off by half a step, and its stress can be about 2% low. The runs had no spin. r²SCAN's path was tested near its highest stress, and further back if it was unstable there. The test took the phonons by finite displacements (Phonopy), at the 4 wavevectors of a supercell of 32 atoms with 108 k-points, and long waves in every direction from the elastic constants under that stress. It misses instabilities at other wavevectors, and any that has healed by that strain. Wavevectors are in the conventional cell's reciprocal vectors. A long wave's stiffness isn't given where a phonon at Γ is imaginary. There is no spin–orbit coupling, zero-point motion or temperature.", "known_errors": "On the cases calculated so far, the main method missed its check against published measurements, most of them taken from abstracts or at second hand: the limit in tension should be at least the strength of the best whiskers, nanowires and sheets, and was 2.4 times that at the median of 31 axes. But it was over 10% below in 5, mostly fcc metals along [1 1 0], whose measurements are themselves doubtful. Over all, the order was right in 84% of the pairs whose measurements differ by over 30%. In a sample of cases, a finer k-mesh with less smearing moved most peaks by under 1%, but several metals' by up to 7%. Where a curve pauses, the mesh can also decide whether that pause counts as the first peak, and so change the value severalfold. Single points in a second code, our DFT code, on the same structures gave most peak stresses within 2%, and all over 1 GPa within 6%. A metal's first slope is less certain than its peak. ", "doubts": ["Some of these results are doubtful; see the notes after them."], "peak_stress_GPa": {"r2SCAN": 8.84, "PBEsol": 10.7, "RPBE": 7.17}, "agreement": "The methods span 3.53 GPa, or 40% of their mean size.", "strain_at_the_peak_percent": {"r2SCAN": 43.8, "PBEsol": 42.5, "RPBE": 32.5}, "how_the_path_ends": {"r2SCAN, PBEsol and RPBE": "The stress passes through a smooth peak."}, "earlier_instability": "In r²SCAN the path becomes unstable at about 9.7% strain and 7.31 GPa, which is 83% of its highest stress, by a soft phonon at Γ. Beyond that the crystal would leave this path. It may fail there, or turn into a less symmetric form that carries more, which wasn't followed.", "peak_stress_over_modulus_under_this_load_r2SCAN": 0.065, "unstrained_crystal": {"space_group": "Pmmn (59)", "conventional_cell_to_which_the_indices_refer": {"r2SCAN": {"a_ang": 5.471, "b_ang": 4.285, "c_ang": 4.781}, "PBEsol": {"a_ang": 5.437, "b_ang": 4.263, "c_ang": 4.765}, "RPBE": {"a_ang": 5.606, "b_ang": 4.384, "c_ang": 4.918}}, "modulus_under_this_load_from_the_elastic_constants_r2SCAN_GPa": 136, "the_same_from_a_parabola_through_the_path's_first_three_points_r2SCAN_GPa": 140, "structure_r2SCAN": {"cell_ang": [[0.0, 0.0, 4.285], [5.471, 0.0, 0.0], [0.0, 4.781, 0.0]], "atoms_ang": ["Cu 0.000 3.351 2.142", "Cu 2.735 1.430 0.000", "Cu 1.351 4.040 0.000", "Cu 4.120 4.040 0.000", "Cu 1.385 0.742 2.142", "Cu 4.086 0.742 2.142", "Sn 0.000 1.635 0.000", "Sn 2.735 3.146 2.142"]}}, "path_r2SCAN": {"columns": ["strain_percent", "stress_GPa", "energy_meV_per_atom", "volume_change_percent", "strain_along_x_percent", "strain_along_y_percent", "the_Cu–Cu_bond_that_stretches_most_ang"], "rows": ["0.0 | 0.0 | 0.0 | 0.0 | 0.0 | 0.0 | 2.606", "1.0 | 1.34 | 0.6 | 0.2 | -0.2 | -0.5 | 2.624", "2.5 | 3.12 | 3.5 | 0.7 | -0.6 | -1.2 | 2.652", "5.0 | 5.54 | 12.9 | 1.5 | -1.1 | -2.3 | 2.699", "7.5 | 7.08 | 26.1 | 2.3 | -1.8 | -3.1 | 2.742", "10.0 | 7.34 | 41.1 | 3.1 | -2.5 | -3.8 | 2.785", "10.6 | 7.38 | 44.9 | 3.4 | -2.7 | -4.0 | 2.796", "11.2 | 7.38 | 48.6 | 3.6 | -2.8 | -4.2 | 2.807", "12.5 | 7.62 | 56.2 | 4.1 | -3.0 | -4.6 | 2.829", "15.0 | 8.15 | 72.0 | 5.3 | -3.3 | -5.3 | 2.878", "17.5 | 8.38 | 88.4 | 6.5 | -3.6 | -6.0 | 2.932", "20.0 | 8.3 | 104.8 | 7.8 | -3.9 | -6.5 | 2.987", "22.5 | 8.25 | 120.9 | 9.2 | -4.1 | -7.0 | 3.048", "25.0 | 8.23 | 136.8 | 10.7 | -4.3 | -7.5 | 3.114", "27.5 | 8.38 | 152.8 | 12.3 | -4.5 | -7.8 | 3.181", "30.0 | 8.48 | 168.9 | 13.9 | -4.8 | -8.0 | 3.247", "32.5 | 8.56 | 185.1 | 15.6 | -5.1 | -8.1 | 3.317", "35.0 | 8.57 | 201.3 | 17.3 | -5.2 | -8.4 | 3.394", "37.5 | 8.56 | 217.5 | 19.1 | -5.3 | -8.5 | 3.473", "40.0 | 8.64 | 233.8 | 20.9 | -5.4 | -8.7 | 3.557", "42.5 | 8.77 | 250.2 | 22.7 | -5.5 | -8.9 | 3.646", "43.1 | 8.83 | 254.3 | 23.2 | -5.5 | -8.9 | 3.668", "43.4 | 8.79 | 256.3 | 23.5 | -5.5 | -8.9 | 3.728", "43.8 | 8.84 | 258.4 | 23.7 | -5.5 | -9.0 | 3.787", "45.0 | 8.82 | 266.9 | 24.6 | -5.6 | -9.0 | 3.962", "47.5 | 8.7 | 283.2 | 26.5 | -5.7 | -9.1 | 3.848", "50.0 | 8.53 | 299.3 | 28.4 | -5.8 | -9.1 | 3.966"]}, "tests_of_stability_r2SCAN": {"columns": ["strain_percent", "lowest_phonon", "stiffness_of_the_softest_long_wave_GPa"], "rows": ["5.0 | 1.76 THz at q = (0.5, 0, 0.5) | 34.4", "7.5 | 1.28 THz at q = (0.5, 0, 0.5) | 19.0", "10.0 | 0.51i THz at Γ | –", "11.2 | 1.13i THz at Γ | –", "20.0 | 2.05i THz at Γ | –", "32.5 | 2.72i THz at Γ | –"]}, "path_PBEsol_strain_percent_and_stress_GPa": "0.0 -0.03; 1.0 1.3; 2.5 3.05; 5.0 5.5; 7.5 6.95; 10.0 7.48; 12.5 8.2; 15.0 9.02; 17.5 9.54; 20.0 9.76; 22.5 10.1; 25.0 10.3; 27.5 10.5; 30.0 10.6; 32.5 10.7; 35.0 10.7; 37.5 10.7; 40.0 10.7; 42.5 10.7; 45.0 10.6; 47.5 10.5", "path_RPBE_strain_percent_and_stress_GPa": "0.0 -0.04; 1.0 0.94; 2.5 2.26; 5.0 4.0; 7.5 4.85; 10.0 5.2; 12.5 5.73; 15.0 6.24; 17.5 6.47; 18.1 6.48; 18.8 6.51; 19.4 6.49; 20.0 6.59; 20.6 6.63; 21.2 6.67; 21.9 6.74; 22.5 6.79; 23.1 6.84; 23.8 6.86; 24.4 6.85; 25.0 6.89; 25.6 6.92; 26.2 6.95; 26.9 6.96; 27.5 6.99; 28.1 7.05; 28.7 7.07; 29.4 7.1; 30.0 7.13; 30.6 7.16; 31.2 7.13; 31.9 7.15; 32.5 7.17; 35.0 7.13; 37.5 7.13; 40.0 7.15; 42.5 7.11; 45.0 7.06; 47.5 6.92", "at_the_highest_stress_r2SCAN": {"space_group": "Pmmn (59)", "stresses_xx_yy_zz_yz_xz_xy_GPa_tension_positive": [0.0, -0.02, 8.84, 0.0, 0.0, 0.0], "bonds_in_the_cell_with_their_lengths_unstrained_and_here_ang": ["4 Cu–Cu: 2.61 to 3.79", "4 Cu–Sn: 2.74 to 3.78", "8 Cu–Cu: 2.62 to 3.37", "8 Cu–Sn: 2.70 to 3.31", "2 Cu–Cu: 2.70 to 2.74", "4 Cu–Cu: 2.58 to 2.49", "4 Cu–Sn: 2.74 to 2.59", "4 Cu–Sn: 2.73 to 2.57", "4 Cu–Sn: 2.76 to 2.57", "2 Cu–Cu: 2.77 to 2.43", "4 Cu–Cu: 2.95 to 2.49"], "structure": {"cell_ang": [[0.0, 0.0, 6.159], [5.171, 0.0, 0.0], [0.0, 4.353, 0.0]], "atoms_ang": ["Cu 0.000 3.276 3.080", "Cu 2.585 1.077 0.000", "Cu 1.370 3.254 0.000", "Cu 3.800 3.254 0.000", "Cu 1.215 1.099 3.080", "Cu 3.956 1.099 3.080", "Sn 0.000 1.077 0.000", "Sn 2.585 3.276 3.080"]}}, "notes_on_the_results": {"doubts": ["In r²SCAN the structure changes abruptly, or the stress dips, just past 10.6% strain and 7.38 GPa, so its highest stress may be another form's.", "In RPBE the structure changes abruptly, or the stress dips, just past 18.8% strain and 6.51 GPa, so its highest stress may be another form's."]}, "run_times": ["r²SCAN relaxation of the crystal, in VASP (8 atoms): 1,254 s on 32 vCPUs (AMD EPYC).", "r²SCAN relaxations along the path, in VASP, 7 runs (8 atoms): 898 to 3,115 s each on 32 vCPUs (AMD EPYC, Intel Xeon).", "r²SCAN phonons and stiffness of the unstrained crystal, in VASP (32 atoms): 18,027 s on 32 vCPUs (AMD EPYC).", "r²SCAN phonons and stiffness of the strained crystal, in VASP, 6 runs (32 atoms): 9,172 to 23,382 s each on 32 vCPUs (AMD EPYC, Intel Xeon).", "PBEsol relaxation of the crystal, in VASP (8 atoms): 217 s on 32 vCPUs (AMD EPYC).", "PBEsol relaxations along the path, in VASP, 2 runs (8 atoms): 706 to 1,209 s each on 32 vCPUs (AMD EPYC, Intel Xeon).", "RPBE relaxation of the crystal, in VASP (8 atoms): 342 s on 32 vCPUs (AMD EPYC).", "RPBE relaxations along the path, in VASP, 4 runs (8 atoms): 611 to 1,330 s each on 32 vCPUs (AMD EPYC, Intel Xeon)."]}